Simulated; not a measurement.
{"formula": "SrCu4Bi", "space_group": "F-43m", "property": "plasma frequency and Fermi velocity", "method": {"name": "r²SCAN", "program": "The DFT code and BoltzTraP2 26.3.1", "known_error": "In our tests on 28 metals, its plasma frequencies missed the measured ones by 13% in the median and were mostly too high, most of all in the magnets Fe and FeSn, at 1.7 and 2.6 times the measured."}, "notes": ["BoltzTraP2 interpolated the bands from 73 irreducible k-points. The sums over the Fermi surface are at 300 K, without spin–orbit coupling. The plasma frequency is Drude's, unscreened. All electrons are taken to have one mean free path λ, which isn't calculated. Correlations that make electrons heavier are left out."], "structure": {"cell": {"a": 7.522}, "sites": [["Sr", "4a", 0, 0, 0], ["Cu", "16e", 0.6254, 0.6254, 0.6254], ["Bi", "4c", 0.25, 0.25, 0.25]], "relaxed_in": "r²SCAN", "starting_structure": "a guess, made by putting other elements into a structure that a learned potential had relaxed, and scaling its cell"}, "values": {"plasma_frequency_eV": 3.86, "rms_fermi_velocity_1e5_m_per_s": 6.42, "resistivity_times_mean_free_path_1e-16_ohm_m2": 21.6}, "ground_state": {"method": "r²SCAN", "program": "dft", "energy_above_hull_meV_per_atom": 323, "magnetic_order": "none"}, "notes_on_the_results": {"notes": ["On their own k-mesh, these sums have 0.25 states per eV and atom at the Fermi level."]}, "run_times": {"this_property": ["r²SCAN single point with band energies, 3 runs (6 atoms, 432 k-points): from 8 s (bands at 35 k-points) to 40 s (bands at 320 k-points) on 4 vCPUs (AMD EPYC), summing to 58 s.", "BoltzTraP2, band interpolation and Boltzmann transport, 2 runs (6 atoms, 1 band): 4 s (35 irreducible k-points) and 4 s (73 irreducible k-points) on 4 vCPUs (AMD EPYC).", "Together these used 4.4 vCPU-minutes."]}}